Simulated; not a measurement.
{"material": "amorphous Si₆₉La₁₃Y₁₂Sc₆ oxide", "family": "silicate, aluminate and oxynitride glasses", "design": {"Al": 0, "Mg": 0, "Sr": 0, "La": 13, "Y": 12, "Sc": 6, "Ta": 0, "Ti": 0, "nitrogen": 0}, "nominal_atomic_percent": {"Si": 24.25, "La": 4.57, "Y": 4.22, "Sc": 2.11, "O": 64.85}, "method": "One small cell of this glass, which a learned potential quenched from the melt. r²SCAN in the DFT code relaxed the atoms without spin, in a cell whose volume the potential had set, and HSE06 was run on the result. A gap lies between a cell's highest filled and lowest empty levels at Γ, so tail and defect states count. The formation energy is from the elements' crystals and O₂ and N₂ molecules, with no correction. The quench is many orders of magnitude faster than any real melt's, and the glass has no hydrogen or pores, so a deposited film may be denser or lighter. This composition may crystallise or unmix when it is really melted.", "check_against_measurements": "None of these values has been checked against measurements.", "atoms_in_the_cell": {"La": 4, "O": 53, "Sc": 2, "Si": 19, "Y": 4}, "shows_crystalline_order": false, "formation_energy_ev_per_atom": -3.175, "r2scan_gap_ev": 3.616, "hse06_gap_ev": 5.064, "relaxation": {"converged": true, "steps": 6, "energy_change_ev": -0.182, "largest_force_left_ev_per_angstrom": 0.047}, "structure_from_the_learned_potential": {"cubic_cell_side_angstrom": 10.623, "positions_angstrom": {"La": [[1.794, 5.395, 10.461], [6.826, 1.948, 1.558], [0.113, 10.433, 6.879], [9.593, 9.309, 0.156]], "O": [[2.548, 3.656, 1.427], [6.092, 3.89, 4.218], [8.791, 3.205, 0.825], [0.717, 3.653, 9.534], [7.189, 1.812, 5.13], [4.754, 0.614, 5.517], [4.673, 7.875, 7.548], [2.38, 9.442, 0.402], [0.186, 4.403, 2.138], [2.618, 1.225, 1.388], [2.261, 1.143, 6.316], [3.233, 7.231, 9.93], [4.89, 2.463, 0.645], [1.112, 2.215, 3.225], [9.259, 6.329, 4.431], [5.407, 2.795, 6.913], [7.047, 2.117, 9.49], [7.334, 7.991, 0.179], [9.196, 6.579, 9.747], [6.082, 10.16, 9.62], [10.026, 8.582, 8.373], [7.237, 10.307, 1.264], [1.911, 9.835, 8.511], [2.785, 0.25, 3.807], [10.575, 1.888, 7.637], [5.564, 5.396, 7.34], [6.732, 0.527, 7.316], [2.235, 6.596, 5.74], [2.732, 9.263, 5.818], [8.336, 4.216, 5.749], [8.641, 5.724, 1.968], [8.627, 0.166, 9.218], [1.113, 8.075, 3.699], [2.852, 4.124, 6.32], [2.836, 1.351, 9.671], [4.841, 8.641, 4.045], [4.888, 8.795, 0.846], [2.979, 7.288, 1.929], [7.13, 7.29, 8.361], [0.958, 6.486, 8.481], [8.493, 3.332, 3.286], [7.003, 7.235, 3.295], [3.417, 3.7, 9.67], [9.385, 8.284, 2.608], [4.674, 6.176, 4.476], [6.597, 7.353, 5.816], [0.425, 0.484, 10.31], [6.749, 5.321, 10.094], [0.496, 10.351, 2.453], [2.163, 4.647, 3.863], [9.99, 9.804, 4.817], [0.299, 4.691, 5.703], [9.334, 6.247, 7.088]], "Sc": [[4.829, 4.506, 5.665], [3.032, 7.726, 4.047]], "Si": [[1.538, 3.69, 2.726], [1.859, 5.075, 5.432], [8.556, 6.917, 3.092], [9.189, 4.19, 2.038], [5.961, 7.003, 7.28], [1.945, 10.591, 9.949], [10.588, 9.131, 3.509], [9.459, 5.401, 5.739], [5.973, 1.432, 6.204], [6.32, 9.299, 0.37], [3.176, 0.152, 5.414], [3.274, 2.456, 0.354], [1.763, 0.793, 2.687], [7.526, 6.673, 9.795], [5.785, 7.399, 4.384], [7.531, 3.34, 4.64], [3.396, 8.151, 0.649], [7.093, 0.585, 8.883], [10.043, 6.972, 8.353]], "Y": [[5.583, 3.818, 9.055], [9.724, 2.23, 9.582], [2.631, 7.903, 7.661], [1.986, 2.725, 7.881]]}}, "structure_relaxed_by_dft": {"cubic_cell_side_angstrom": 10.623, "positions_angstrom": {"La": [[1.823, 5.42, 10.499], [6.788, 1.913, 1.58], [0.105, 10.421, 6.831], [9.6, 9.306, 0.092]], "O": [[2.539, 3.633, 1.449], [6.093, 3.918, 4.254], [8.752, 3.191, 0.852], [0.735, 3.65, 9.542], [7.183, 1.827, 5.171], [4.749, 0.623, 5.524], [4.746, 7.968, 7.534], [2.375, 9.43, 0.362], [0.167, 4.353, 2.154], [2.61, 1.202, 1.395], [2.242, 1.134, 6.286], [3.258, 7.233, 9.892], [4.866, 2.42, 0.693], [1.12, 2.184, 3.25], [9.257, 6.334, 4.452], [5.376, 2.807, 6.928], [6.991, 2.106, 9.509], [7.337, 7.987, 0.153], [9.219, 6.575, 9.757], [6.068, 10.134, 9.612], [10.031, 8.586, 8.386], [7.233, 10.293, 1.256], [1.934, 9.855, 8.47], [2.771, 0.218, 3.809], [10.584, 1.88, 7.65], [5.55, 5.443, 7.327], [6.722, 0.541, 7.333], [2.216, 6.605, 5.711], [2.75, 9.248, 5.806], [8.324, 4.227, 5.789], [8.642, 5.692, 2.009], [8.613, 0.19, 9.227], [1.128, 8.102, 3.697], [2.826, 4.159, 6.339], [2.84, 1.366, 9.675], [4.852, 8.646, 3.992], [4.889, 8.781, 0.856], [2.95, 7.261, 1.871], [7.164, 7.281, 8.337], [0.982, 6.5, 8.521], [8.474, 3.311, 3.324], [7.004, 7.241, 3.272], [3.439, 3.712, 9.715], [9.407, 8.25, 2.582], [4.683, 6.215, 4.522], [6.636, 7.374, 5.788], [0.43, 0.468, 10.267], [6.789, 5.308, 10.08], [0.494, 10.342, 2.423], [2.14, 4.623, 3.873], [9.966, 9.833, 4.767], [0.283, 4.68, 5.72], [9.36, 6.262, 7.106]], "Sc": [[4.807, 4.554, 5.667], [3.033, 7.731, 4.03]], "Si": [[1.528, 3.653, 2.737], [1.831, 5.085, 5.434], [8.559, 6.915, 3.106], [9.17, 4.156, 2.071], [5.988, 7.05, 7.248], [1.959, 10.586, 9.906], [10.589, 9.128, 3.49], [9.452, 5.405, 5.759], [5.95, 1.443, 6.23], [6.311, 9.283, 0.361], [3.172, 0.137, 5.413], [3.259, 2.443, 0.369], [1.757, 0.771, 2.691], [7.543, 6.668, 9.774], [5.798, 7.427, 4.375], [7.519, 3.352, 4.679], [3.398, 8.143, 0.614], [7.07, 0.578, 8.904], [10.078, 6.978, 8.368]], "Y": [[5.577, 3.839, 9.039], [9.756, 2.26, 9.575], [2.695, 7.914, 7.661], [1.98, 2.703, 7.866]]}}, "run_times": ["a learned potential's quench at 7 K/ps in LAMMPS, 4 melts to a run, 4 runs (401 atoms): 4,304 to 4,584 s each on 4 vCPUs (AMD EPYC).", "a learned potential's quench of 6 small cells in LAMMPS (77 atoms): 239 s on 4 vCPUs (AMD EPYC).", "r²SCAN relaxation, 6 runs (77 to 82 atoms): 22 to 65 s each on 16 vCPUs (AMD EPYC).", "r²SCAN single point, 6 runs (77 to 82 atoms): 7 to 12 s each on 16 vCPUs (AMD EPYC, Intel Xeon).", "HSE06 single point, 6 runs (77 to 82 atoms): 19 to 25 s each on 16 vCPUs (AMD EPYC, Intel Xeon)."]}